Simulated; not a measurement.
{"material": "P6₃/mmc InSe(0001) on I4₁/amd TaBO₄(110)", "family": "junctions of semiconductors and insulators", "design": {"substrate": "TaBO4", "film": "InSe", "fit": 1}, "method": "One abrupt interface between two stoichiometric slabs in vacuum, at 0 K, with the film strained to the substrate. Indices are on the axes of each space group's standard setting. Each crystal was relaxed beforehand in r²SCAN+rVV10 in VASP. The learned potential PET-MAD ranked its faces and endings, and with D3 chose the arrangement, and but for magnetic metals and some other magnets set the film's thinning and inner displacements and each slab's far face, which DFT holds as they are. r²SCAN+rVV10 in our DFT code (PAW, 480 eV, dipole correction) relaxed up to 6 Å on each side of the interface, and the same atoms of each slab alone, for up to three pairs of endings. The values are those of the pair with the highest work of separation less the cost of its two cuts, which is the potential's less what the bare slabs gain in DFT. Band edges are those of the unstrained bulk crystals in HSE06, plus any spin–orbit shift from r²SCAN in VASP, lined up by the atoms' potentials in each slab's middle, and followed to the interface along any field there.", "check_against_measurements": {"summary": "The valence offsets were compared with published measurements on 103 pairs, whatever face was measured, and the conduction offsets on 40, many of them derived from measured gaps. They were 0.91 and 0.93 eV off (root mean square). Half of the valence offsets were within 0.38 eV, but 19 missed by over 1 eV, and the worst by 3.9 eV. Sorted afterwards, those with a face that is said to be made neutral by a partly filled plane, or with a warning of a field, did no better than predicting no change, and those with a gap of over 6 eV were about 1.2 eV off. The work and the dipole are unchecked. About a fifth of the library was added after this comparison: most of its magnets, ordered alloys and semimetals, every crystal of over 24 atoms, and those with Pr, Nd or a noble gas.", "properties": {"valence offset": {"bar": "missed, with a mean error in a change of 0.92 eV, against a bar of 0.35 and 1.76 for predicting no change", "least_change_taken_as_resolved": "0.95 eV"}, "conduction offset": {"bar": "missed, with a mean error in a change of 0.70 eV, against a bar of 0.35 and 1.42 for predicting no change", "least_change_taken_as_resolved": "0.95 eV"}}}, "warnings": ["Nothing tests how far the two crystals would react in time, or whether this interface could be grown. Other faces, endings or oxygen contents can give very different values."], "substrate": {"formula": "TaBO4", "space_group": "I4_1/amd", "lattice_lengths_A": [6.203, 6.203, 5.486], "face": "(110)", "cells_in_the_ending": 1, "outer_planes_before_relaxing": "O₂, TaB at 0.8 Å, O₂ at 1.6 Å, O₂ at 2.2 Å", "on_the_relaxed_bare_face": "each element's outermost atom lies at a depth of 0.0 Å for O, 0.7 Å for B and 1.3 Å for Ta", "hse06_gap_eV": 5.29, "r2scan_rvv10_gap_without_spin_orbit_coupling_eV": 4.11, "spin_orbit_coupling_included": true, "bare_ionisation_energy_eV": 9.35, "bare_electron_affinity_eV": 4.06}, "film": {"formula": "InSe", "space_group": "P6_3/mmc", "lattice_lengths_A": [4.026, 4.026, 16.911], "face": "(0001)", "cells_in_the_ending": 1, "outer_planes_before_relaxing": "Se, In at 1.3 Å", "on_the_relaxed_bare_face": "each element's outermost atom lies at a depth of 0.0 Å for Se and 1.3 Å for In", "note": "The lattice lengths are the unstrained crystal's, and the bare levels the strained film's.", "hse06_gap_eV": 1.12, "r2scan_rvv10_gap_without_spin_orbit_coupling_eV": 0.81, "spin_orbit_coupling_included": true, "bare_ionisation_energy_eV": 5.68, "bare_electron_affinity_eV": 4.56}, "fit": "7 cells of InSe(0001) on 4 of TaBO₄(110), with [1-540] along [1-1-1], in 96.3 Å² and 276 atoms; the film is strained by +3.0% and −4.9% in the plane and +0.5% along its normal", "values": {"valence_offset_eV": 3.79, "conduction_offset_eV": -0.38, "work_of_separation_J_per_m2": 0.21, "shortest_distance_across_A": 3.21, "interface_dipole_eV": 0.12, "alignment": "straddling (type I), with the lower conduction edge in InSe and the higher valence edge in InSe"}, "standard_errors": {}, "definitions": {"valence_offset_eV": "The film's valence edge less the substrate's.", "conduction_offset_eV": "The film's conduction edge less the substrate's.", "work_of_separation_J_per_m2": "The energy to part the interface into two relaxed slabs, with the film still strained.", "shortest_distance_across_A": "The shortest distance between an atom of the substrate and one of the film.", "interface_dipole_eV": "How far joining raises the film's levels against the substrate's, from where a common vacuum level puts them."}, "search": ["the learned potential PET-MAD, with D3's dispersion, relaxed 32 placings, and has a work of separation of 0.21 J/m² for this one", "TaBO₄ ends, before relaxing and in one cell of its face, in O₂, TaB at 0.8 Å, O₂ at 1.6 Å, O₂ at 2.2 Å", "InSe ends, before relaxing and in one cell of its face, in Se, In at 1.3 Å"], "other_endings": [], "bonding": "shortest distance across 3.21 Å (Se–O, the film's atom first); contacts within 1.17 times their covalent radii and 0.7 Å of both atoms' shortest: none", "structure": {"cell_A": [[10.347, 0.0, 0.0], [-4.529, 9.303, 0.0], [0.0, 0.0, 56.0]], "symbols": "O O Ta B O O O O Ta B O O O O Ta B O O O O Ta B O O O O Ta B O O O O Ta B O O O O Ta B O O O O Ta B O O O O Ta B O O O O Ta B O O O O Ta B O O O O Ta B O O O O Ta B O O O O Ta B O O O O Ta B O O O O Ta B O O O O Ta B O O O O Ta B O O O O Ta B O O O O Ta B O O O O Ta B O O O O Ta B O O O O Ta B O O O O Ta B O O O O Ta B O O O O Ta B O O O O Ta B O O O O Ta B O O O O Ta B O O O O Ta B O O O O Ta B O O O O Ta B O O Se In In Se Se In In Se Se In In Se Se In In Se Se In In Se Se In In Se Se In In Se Se In In Se Se In In Se Se In In Se Se In In Se Se In In Se Se In In Se Se In In Se Se In In Se Se In In Se Se In In Se Se In In Se Se In In Se Se In In Se Se In In Se", "substrate_atoms": 192, "positions_from_the_learned_potential_A": [[3.9, 1.04, 6.75], [-0.97, 3.6, 6.74], [2.59, 0.0, 7.73], [-1.13, 2.32, 7.48], [2.8, 2.05, 8.36], [0.1, 2.61, 8.38], [1.19, 0.38, 9.08], [1.72, 4.28, 9.08], [1.46, 2.33, 9.83], [10.35, 0.0, 9.87], [-0.15, 1.22, 10.64], [3.06, 3.43, 10.63], [0.47, 3.43, 11.25], [2.44, 1.23, 11.24], [9.21, 2.33, 12.03], [2.59, -0.0, 12.03], [-0.85, 4.25, 12.82], [3.76, 0.4, 12.82], [2.63, 2.72, 13.44], [0.28, 1.93, 13.44], [0.0, 0.0, 14.22], [1.45, 2.33, 14.22], [1.3, 3.56, 15.01], [1.61, 1.09, 15.01], [4.2, 1.09, 15.63], [-1.29, 3.56, 15.63], [2.59, -0.0, 16.42], [9.21, 2.33, 16.42], [2.87, 1.93, 17.2], [0.04, 2.72, 17.2], [1.18, 0.4, 17.83], [1.73, 4.25, 17.83], [1.45, 2.33, 18.61], [0.0, 0.0, 18.61], [-0.15, 1.22, 19.4], [3.06, 3.43, 19.41], [0.47, 3.43, 20.01], [2.44, 1.22, 20.02], [9.21, 2.33, 20.8], [-1.94, 9.3, 20.78], [-0.87, 4.28, 21.57], [3.78, 0.37, 21.58], [2.69, 2.61, 22.28], [0.22, 2.05, 22.26], [0.0, 0.0, 22.9], [1.44, 2.33, 23.15], [1.58, 3.62, 23.88], [1.29, 1.06, 23.9], [1.63, 5.69, 6.75], [-3.23, 8.25, 6.74], [0.32, 4.65, 7.73], [-3.4, 6.98, 7.48], [0.54, 6.7, 8.36], [-2.17, 7.26, 8.38], [-1.08, 5.03, 9.08], [-0.55, 8.93, 9.08], [-0.81, 6.98, 9.83], [8.08, 4.65, 9.87], [-2.41, 5.88, 10.64], [0.8, 8.08, 10.63], [-1.79, 8.08, 11.25], [0.17, 5.88, 11.24], [-3.4, 6.98, 12.03], [0.32, 4.65, 12.03], [-3.12, 8.9, 12.82], [1.5, 5.05, 12.82], [0.37, 7.38, 13.44], [-1.98, 6.58, 13.44], [-2.26, 4.65, 14.22], [-0.81, 6.98, 14.22], [-0.97, 8.21, 15.01], [-0.65, 5.75, 15.01], [1.93, 5.75, 15.63], [-3.55, 8.21, 15.63], [0.32, 4.65, 16.42], [-3.4, 6.98, 16.42], [0.6, 6.58, 17.2], [-2.22, 7.38, 17.2], [-1.09, 5.05, 17.83], [-0.53, 8.9, 17.83], [-0.81, 6.98, 18.61], [-2.26, 4.65, 18.61], [-2.42, 5.88, 19.41], [0.8, 8.08, 19.4], [-1.79, 8.08, 20.02], [0.17, 5.88, 20.02], [6.95, 6.97, 20.81], [0.32, 4.65, 20.77], [-3.13, 8.93, 21.57], [1.51, 5.03, 21.57], [0.43, 7.26, 22.29], [-2.05, 6.7, 22.29], [-2.26, 4.65, 22.91], [-0.81, 6.98, 23.17], [-0.64, 8.26, 23.92], [-0.97, 5.69, 23.91], [9.07, 1.04, 6.75], [4.21, 3.6, 6.74], [7.76, 0.0, 7.73], [4.04, 2.32, 7.48], [7.97, 2.05, 8.36], [5.27, 2.61, 8.38], [6.36, 0.38, 9.08], [6.89, 4.28, 9.08], [6.63, 2.33, 9.83], [5.17, 0.0, 9.87], [5.03, 1.22, 10.64], [8.24, 3.43, 10.63], [5.65, 3.43, 11.25], [7.61, 1.23, 11.24], [4.04, 2.33, 12.03], [7.76, -0.0, 12.03], [4.32, 4.25, 12.82], [8.94, 0.4, 12.82], [7.8, 2.72, 13.44], [5.45, 1.93, 13.44], [5.17, -0.0, 14.22], [6.63, 2.33, 14.22], [6.47, 3.56, 15.01], [6.78, 1.09, 15.01], [9.37, 1.09, 15.63], [3.88, 3.56, 15.63], [7.76, -0.0, 16.42], [4.04, 2.33, 16.42], [8.04, 1.93, 17.2], [5.22, 2.72, 17.2], [6.35, 0.4, 17.83], [6.91, 4.25, 17.83], [6.63, 2.33, 18.61], [5.17, -0.0, 18.61], [5.02, 1.22, 19.41], [8.23, 3.43, 19.4], [5.65, 3.43, 20.02], [7.61, 1.22, 20.01], [4.04, 2.33, 20.81], [3.23, 9.3, 20.77], [4.31, 4.28, 21.58], [8.95, 0.37, 21.57], [7.86, 2.61, 22.27], [5.39, 2.04, 22.3], [0.65, 9.3, 22.91], [6.64, 2.31, 23.16], [6.8, 3.59, 23.92], [6.5, 1.03, 23.9], [6.8, 5.69, 6.75], [1.94, 8.25, 6.74], [5.5, 4.65, 7.73], [1.78, 6.98, 7.48], [5.71, 6.7, 8.36], [3.01, 7.26, 8.38], [4.1, 5.03, 9.08], [4.63, 8.93, 9.08], [4.36, 6.98, 9.83], [2.91, 4.65, 9.87], [2.76, 5.88, 10.64], [5.97, 8.08, 10.63], [3.38, 8.08, 11.25], [5.35, 5.88, 11.24], [1.78, 6.98, 12.03], [5.5, 4.65, 12.03], [2.06, 8.9, 12.82], [6.67, 5.05, 12.82], [5.54, 7.38, 13.44], [3.19, 6.58, 13.44], [2.91, 4.65, 14.22], [4.36, 6.98, 14.22], [4.21, 8.21, 15.01], [4.52, 5.75, 15.01], [7.11, 5.75, 15.63], [1.62, 8.21, 15.63], [5.5, 4.65, 16.42], [1.78, 6.98, 16.42], [5.78, 6.58, 17.2], [2.95, 7.38, 17.2], [4.08, 5.05, 17.83], [4.64, 8.9, 17.83], [4.36, 6.98, 18.61], [2.91, 4.65, 18.61], [2.76, 5.88, 19.4], [5.97, 8.08, 19.41], [3.38, 8.08, 20.01], [5.35, 5.87, 20.02], [1.78, 6.98, 20.81], [5.5, 4.65, 20.78], [2.04, 8.93, 21.56], [6.69, 5.02, 21.58], [5.6, 7.25, 22.28], [3.13, 6.7, 22.28], [2.9, 4.66, 22.91], [4.36, 6.98, 23.17], [4.53, 8.27, 23.9], [4.19, 5.71, 23.93], [1.47, 0.04, 49.26], [0.95, 2.29, 47.97], [0.95, 2.29, 45.18], [1.47, 0.05, 43.9], [0.97, 2.3, 40.75], [1.49, 0.06, 39.47], [1.49, 0.06, 36.68], [0.97, 2.3, 35.39], [1.47, 0.06, 32.26], [0.95, 2.3, 30.96], [0.95, 2.29, 28.15], [1.47, 0.03, 26.93], [-1.3, 2.7, 49.26], [-1.82, 4.94, 47.97], [-1.82, 4.95, 45.18], [-1.3, 2.71, 43.9], [-1.8, 4.96, 40.75], [-1.28, 2.72, 39.47], [-1.28, 2.72, 36.68], [-1.8, 4.96, 35.39], [-1.3, 2.71, 32.26], [-1.82, 4.95, 30.96], [-1.81, 4.96, 28.16], [-1.3, 2.72, 26.87], [3.5, 8.02, 49.26], [7.51, 0.96, 47.97], [7.51, 0.96, 45.18], [3.5, 8.02, 43.9], [7.53, 0.98, 40.75], [3.52, 8.04, 39.47], [3.52, 8.03, 36.68], [7.53, 0.97, 35.39], [3.5, 8.03, 32.26], [7.51, 0.97, 30.96], [7.51, 0.98, 28.15], [3.5, 8.02, 26.93], [6.28, 5.36, 49.26], [5.75, 7.6, 47.97], [5.75, 7.61, 45.18], [6.27, 5.37, 43.9], [5.77, 7.62, 40.75], [6.3, 5.38, 39.47], [6.3, 5.38, 36.68], [5.77, 7.62, 35.39], [6.28, 5.37, 32.26], [5.75, 7.61, 30.97], [5.75, 7.61, 28.19], [6.29, 5.39, 26.9], [5.26, 1.37, 49.26], [4.74, 3.61, 47.97], [4.74, 3.62, 45.18], [5.26, 1.38, 43.9], [4.76, 3.63, 40.75], [5.28, 1.39, 39.47], [5.28, 1.39, 36.68], [4.76, 3.63, 35.39], [5.26, 1.38, 32.26], [4.74, 3.63, 30.97], [4.76, 3.64, 28.18], [5.24, 1.4, 26.91], [-0.28, 6.69, 49.26], [-0.81, 8.93, 47.97], [-0.81, 8.94, 45.18], [-0.29, 6.69, 43.9], [-0.79, 8.95, 40.75], [-0.26, 6.71, 39.47], [-0.26, 6.71, 36.68], [-0.79, 8.95, 35.39], [-0.28, 6.7, 32.26], [-0.8, 8.94, 30.97], [-0.8, 8.94, 28.19], [-0.26, 6.71, 26.93], [2.49, 4.03, 49.26], [1.96, 6.27, 47.97], [1.96, 6.28, 45.18], [2.49, 4.04, 43.9], [1.99, 6.29, 40.75], [2.51, 4.05, 39.47], [2.51, 4.05, 36.68], [1.99, 6.29, 35.39], [2.49, 4.04, 32.26], [1.97, 6.28, 30.98], [1.97, 6.29, 28.21], [2.51, 4.06, 26.94]], "relaxed_positions_A": [[3.9, 1.04, 6.75], [-0.97, 3.6, 6.74], [2.59, 0.0, 7.73], [-1.13, 2.32, 7.48], [2.8, 2.05, 8.36], [0.1, 2.61, 8.38], [1.19, 0.38, 9.08], [1.72, 4.28, 9.08], [1.46, 2.33, 9.83], [10.35, 0.0, 9.87], [-0.15, 1.22, 10.64], [3.06, 3.43, 10.63], [0.47, 3.43, 11.25], [2.44, 1.23, 11.24], [9.21, 2.33, 12.03], [2.59, 0.0, 12.03], [-0.85, 4.25, 12.82], [3.76, 0.4, 12.82], [2.63, 2.72, 13.44], [0.28, 1.93, 13.44], [0.0, 0.0, 14.22], [1.45, 2.33, 14.22], [1.3, 3.56, 15.01], [1.61, 1.09, 15.01], [4.2, 1.09, 15.63], [-1.29, 3.56, 15.63], [2.59, 0.0, 16.42], [9.21, 2.33, 16.42], [2.87, 1.93, 17.2], [0.04, 2.72, 17.2], [1.18, 0.4, 17.83], [1.73, 4.25, 17.83], [1.45, 2.33, 18.61], [0.0, 0.0, 18.61], [-0.15, 1.23, 19.4], [3.06, 3.42, 19.4], [0.47, 3.43, 20.01], [2.43, 1.23, 20.02], [9.21, 2.33, 20.81], [-1.94, 9.3, 20.78], [-0.87, 4.27, 21.57], [3.78, 0.38, 21.57], [2.7, 2.62, 22.28], [0.22, 2.03, 22.26], [0.0, 0.0, 22.91], [1.44, 2.33, 23.15], [1.56, 3.62, 23.86], [1.31, 1.05, 23.88], [1.63, 5.69, 6.75], [-3.23, 8.25, 6.74], [0.32, 4.65, 7.73], [-3.4, 6.98, 7.48], [0.54, 6.7, 8.36], [-2.17, 7.26, 8.38], [-1.08, 5.03, 9.08], [-0.55, 8.93, 9.08], [-0.81, 6.98, 9.83], [8.08, 4.65, 9.87], [-2.41, 5.88, 10.64], [0.8, 8.08, 10.63], [-1.79, 8.08, 11.25], [0.17, 5.88, 11.24], [-3.4, 6.98, 12.03], [0.32, 4.65, 12.03], [-3.12, 8.9, 12.82], [1.5, 5.05, 12.82], [0.37, 7.38, 13.44], [-1.98, 6.58, 13.44], [-2.26, 4.65, 14.22], [-0.81, 6.98, 14.22], [-0.97, 8.21, 15.01], [-0.65, 5.75, 15.01], [1.93, 5.75, 15.63], [-3.55, 8.21, 15.63], [0.32, 4.65, 16.42], [-3.4, 6.98, 16.42], [0.6, 6.58, 17.2], [-2.22, 7.38, 17.2], [-1.09, 5.05, 17.83], [-0.53, 8.9, 17.83], [-0.81, 6.98, 18.61], [-2.26, 4.65, 18.61], [-2.42, 5.88, 19.4], [0.8, 8.07, 19.4], [-1.79, 8.08, 20.02], [0.17, 5.88, 20.02], [6.95, 6.98, 20.82], [0.32, 4.65, 20.78], [-3.13, 8.92, 21.57], [1.52, 5.04, 21.56], [0.43, 7.27, 22.28], [-2.05, 6.69, 22.28], [-2.26, 4.65, 22.92], [-0.81, 6.98, 23.17], [-0.67, 8.27, 23.9], [-0.95, 5.69, 23.89], [9.07, 1.04, 6.75], [4.21, 3.6, 6.74], [7.76, 0.0, 7.73], [4.04, 2.32, 7.48], [7.97, 2.05, 8.36], [5.27, 2.61, 8.38], [6.36, 0.38, 9.08], [6.89, 4.28, 9.08], [6.63, 2.33, 9.83], [5.17, 0.0, 9.87], [5.03, 1.22, 10.64], [8.24, 3.43, 10.63], [5.65, 3.43, 11.25], [7.61, 1.23, 11.24], [4.04, 2.33, 12.03], [7.76, 0.0, 12.03], [4.32, 4.25, 12.82], [8.94, 0.4, 12.82], [7.8, 2.72, 13.44], [5.45, 1.93, 13.44], [5.17, 0.0, 14.22], [6.63, 2.33, 14.22], [6.47, 3.56, 15.01], [6.78, 1.09, 15.01], [9.37, 1.09, 15.63], [3.88, 3.56, 15.63], [7.76, 0.0, 16.42], [4.04, 2.33, 16.42], [8.04, 1.93, 17.2], [5.22, 2.72, 17.2], [6.35, 0.4, 17.83], [6.91, 4.25, 17.83], [6.63, 2.33, 18.61], [5.17, 0.0, 18.61], [5.02, 1.23, 19.4], [8.23, 3.42, 19.4], [5.65, 3.42, 20.02], [7.61, 1.23, 20.01], [4.04, 2.33, 20.82], [3.23, 9.3, 20.78], [4.31, 4.27, 21.58], [8.95, 0.38, 21.57], [7.87, 2.62, 22.27], [5.39, 2.03, 22.29], [0.65, 9.3, 22.92], [6.64, 2.32, 23.16], [6.77, 3.6, 23.9], [6.52, 1.02, 23.87], [6.8, 5.69, 6.75], [1.94, 8.25, 6.74], [5.5, 4.65, 7.73], [1.78, 6.98, 7.48], [5.71, 6.7, 8.36], [3.01, 7.26, 8.38], [4.1, 5.03, 9.08], [4.63, 8.93, 9.08], [4.36, 6.98, 9.83], [2.91, 4.65, 9.87], [2.76, 5.88, 10.64], [5.97, 8.08, 10.63], [3.38, 8.08, 11.25], [5.35, 5.88, 11.24], [1.78, 6.98, 12.03], [5.5, 4.65, 12.03], [2.06, 8.9, 12.82], [6.67, 5.05, 12.82], [5.54, 7.38, 13.44], [3.19, 6.58, 13.44], [2.91, 4.65, 14.22], [4.36, 6.98, 14.22], [4.21, 8.21, 15.01], [4.52, 5.75, 15.01], [7.11, 5.75, 15.63], [1.62, 8.21, 15.63], [5.5, 4.65, 16.42], [1.78, 6.98, 16.42], [5.78, 6.58, 17.2], [2.95, 7.38, 17.2], [4.08, 5.05, 17.83], [4.64, 8.9, 17.83], [4.36, 6.98, 18.61], [2.91, 4.65, 18.61], [2.76, 5.88, 19.4], [5.97, 8.07, 19.4], [3.39, 8.08, 20.01], [5.34, 5.88, 20.02], [1.78, 6.98, 20.81], [5.5, 4.65, 20.79], [2.04, 8.92, 21.56], [6.69, 5.03, 21.57], [5.6, 7.27, 22.28], [3.13, 6.69, 22.28], [2.9, 4.66, 22.92], [4.36, 6.98, 23.17], [4.51, 8.27, 23.89], [4.21, 5.7, 23.9], [1.48, 0.04, 49.25], [0.95, 2.29, 47.97], [0.95, 2.29, 45.17], [1.47, 0.05, 43.89], [0.97, 2.3, 40.74], [1.5, 0.06, 39.46], [1.5, 0.06, 36.67], [0.97, 2.3, 35.38], [1.48, 0.06, 32.25], [0.95, 2.3, 30.95], [0.95, 2.29, 28.16], [1.47, 0.02, 26.92], [-1.3, 2.7, 49.25], [-1.82, 4.94, 47.97], [-1.82, 4.95, 45.17], [-1.3, 2.71, 43.89], [-1.8, 4.96, 40.74], [-1.28, 2.72, 39.46], [-1.28, 2.72, 36.67], [-1.8, 4.96, 35.38], [-1.3, 2.71, 32.25], [-1.82, 4.95, 30.96], [-1.81, 4.95, 28.16], [-1.3, 2.71, 26.84], [3.51, 8.02, 49.25], [7.51, 0.96, 47.97], [7.51, 0.96, 45.17], [3.5, 8.02, 43.89], [7.53, 0.98, 40.74], [3.53, 8.04, 39.46], [3.53, 8.03, 36.67], [7.53, 0.97, 35.38], [3.51, 8.03, 32.25], [7.51, 0.97, 30.95], [7.5, 0.98, 28.15], [3.48, 8.02, 26.91], [6.28, 5.36, 49.25], [5.75, 7.6, 47.97], [5.75, 7.61, 45.17], [6.28, 5.37, 43.89], [5.78, 7.62, 40.74], [6.3, 5.38, 39.46], [6.3, 5.38, 36.67], [5.78, 7.62, 35.38], [6.28, 5.37, 32.25], [5.76, 7.61, 30.97], [5.74, 7.6, 28.19], [6.29, 5.39, 26.87], [5.26, 1.37, 49.25], [4.74, 3.61, 47.97], [4.74, 3.62, 45.17], [5.26, 1.38, 43.89], [4.76, 3.63, 40.74], [5.28, 1.39, 39.46], [5.28, 1.39, 36.67], [4.76, 3.63, 35.38], [5.26, 1.39, 32.25], [4.75, 3.63, 30.97], [4.76, 3.65, 28.18], [5.23, 1.39, 26.91], [-0.28, 6.69, 49.25], [-0.81, 8.93, 47.97], [-0.81, 8.94, 45.17], [-0.28, 6.7, 43.89], [-0.78, 8.95, 40.74], [-0.26, 6.71, 39.46], [-0.26, 6.71, 36.67], [-0.78, 8.95, 35.38], [-0.28, 6.7, 32.25], [-0.8, 8.94, 30.97], [-0.81, 8.93, 28.2], [-0.26, 6.7, 26.92], [2.49, 4.03, 49.25], [1.97, 6.27, 47.97], [1.97, 6.28, 45.17], [2.49, 4.04, 43.89], [1.99, 6.29, 40.74], [2.51, 4.05, 39.46], [2.51, 4.05, 36.67], [1.99, 6.29, 35.38], [2.49, 4.04, 32.25], [1.97, 6.29, 30.98], [1.97, 6.29, 28.22], [2.51, 4.06, 26.92]], "largest_force_eV_per_A": 0.045}, "run_times": ["structure search with the learned potential PET-MAD and D3 (276 atoms): 1,307 s on 16 vCPUs (AMD EPYC).", "r²SCAN+rVV10 potentials and edges of a bulk crystal in our DFT code, 2 runs (8 to 12 atoms): 7 to 8 s each on 16 vCPUs (AMD EPYC, Intel Xeon).", "HSE06 band edges of a bulk crystal in our DFT code, 2 runs (8 to 12 atoms): 8 to 14 s each on 16 vCPUs (AMD EPYC, Intel Xeon).", "r²SCAN+rVV10 relaxation of a slab in our DFT code, 3 runs (84 to 276 atoms): 76 to 603 s each on 16 vCPUs (AMD EPYC, Intel Xeon).", "r²SCAN+rVV10 single point of a slab in our DFT code, 3 runs (84 to 276 atoms): 65 to 198 s each on 16 vCPUs (AMD EPYC, Intel Xeon)."]}